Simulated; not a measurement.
{"title": "Pt dissolved in ordered Ta₄N₃", "series": ["Guests in ordered Ta₄N₃, between the sites", "Guests in ordered Ta₄N₃, on the N site", "Guests in ordered Ta₄N₃, on the Ta site", "Pt in conducting nitrides, between the sites", "Pt in conducting nitrides, on a metal's site", "Pt in conducting nitrides, on a non-metal's site"], "method": "Plane-wave PAW DFT in our DFT code, in a neutral periodic cell of the ideal crystal, of fixed size, at 0 K, with no zero-point energy or spin–orbit coupling. The learned potential PET-MAD-S 1.6 proposed starting structures, and gives none of the values. r²SCAN relaxed them with quicker settings: a 2×2×2 k-mesh, a smearing of 0.2 eV, coarser grids, larger cores for a host's late metals, and plane waves that fade out around 390 eV. r²SCAN's energies are single points at those structures, on a 6×6×6 mesh (interpolated from a coarser one) with that cutoff at 570 eV and a search for lower electronic and magnetic states, and are extrapolated from a smearing of 0.1 eV to none. PBEsol, RPBE and optB86b-vdW gave single points on the coarse mesh, with spin only where r²SCAN has moments and with those structures stretched to each one's own lattice, and take r²SCAN's correction for the mesh. Tantalum has 13 valence electrons.", "definitions": "A solution energy is that of putting one guest atom in the crystal, and is positive where that costs energy. The guest comes from face-centred cubic Pt. A removed host atom joins its own pure element (body-centred cubic Ta; N₂ gas), so energies for different sites aren't for one equilibrium. A relaxation volume is by how much the defect would swell the crystal at a fixed shape (which the bulk modulus also assumes), from the cell's pressure. The strain energy is roughly what that swelling would take off the solution energy, and hasn't been taken off.", "known_errors": "These solution energies haven't been checked against measurements. In tests, a final mesh 1.6 times as dense moved 9 solution energies by 0.03 eV on average (0.9% of their size, and 0.06 eV at most). Cells of twice the size moved 15 solution energies by 0.05 eV on average (1.4% of their size, and 0.19 eV at most). VASP in our DFT code's place moved 9 solution energies by 0.01 eV on average (0.3% of their size, and 0.03 eV at most).", "host": {"name": "ordered Ta₄N₃", "structure": "Nb₄N₃ type, which is rock salt with ordered vacancies on a quarter of the nitrogen sites", "space_group": "I4/mmm (139)", "r²SCAN lattice constants, Å": [4.381, 4.381, 8.578], "r²SCAN bulk modulus, GPa": 324, "supercell": "112 sites, at least 12.26 Å from their images", "formation energy, eV per atom": {"r²SCAN": -1.06, "PBEsol": -1.1, "RPBE": -0.75, "optB86b-vdW": -1.09}, "r²SCAN mean Bader charges, e": {"Ta": 1.41, "N": -1.89}}, "sites": {"on the Ta site": {"solution energy, eV": {"against pure Ta": {"r²SCAN": 2.14, "PBEsol": 2.63, "RPBE": 1.99, "optB86b-vdW": 2.36}}, "agreement": "r²SCAN, PBEsol, RPBE and optB86b-vdW put it from 1.99 to 2.63 eV, a spread of 30% of r²SCAN's value.", "in r²SCAN": {"guest's nearest atoms' distances, Å": {"N": [2.51, 2.51, 2.51, 2.51], "Ta": [2.6, 2.6, 2.6, 2.6, 3.07]}, "guest's Bader charge, e": -0.77, "guest's Bader volume, Å³": 18.3, "guest's moment, μB": 0.0, "relaxation volume, Å³": 4.5, "those distances in the perfect crystal, Å": {"N": [2.2, 2.2, 2.2, 2.2, 2.3]}, "guest's distance from the site, Å": 0.95, "largest move of a host atom, Å": 0.19, "strain energy of the fixed cell, eV": 0.02, "atoms around the guest (x y z from it, Å)": "N -2.24 0.00 1.13; N 0.00 -2.24 1.13; N 0.00 2.24 1.13; N 2.25 0.00 1.13; Ta -2.38 0.00 -1.03; Ta 0.00 2.38 -1.03; Ta 0.00 -2.38 -1.03; Ta 2.38 0.00 -1.03; Ta 0.00 0.00 -3.07; N -2.19 -2.19 -1.05; N -2.19 2.19 -1.05; N 2.19 -2.19 -1.05; N 2.19 2.19 -1.05; Ta -2.16 -2.16 1.24; Ta -2.16 2.16 1.24; Ta 2.16 -2.16 1.24; Ta 2.16 2.16 1.24; N 0.00 0.00 3.35", "each Wyckoff site's energy over the lowest, with the quicker settings, eV": [["4c", 1.76], ["4e", 0.0]]}}, "on the N site": {"solution energy, eV": {"against pure N": {"r²SCAN": 6.74, "PBEsol": 7.1, "RPBE": 5.89, "optB86b-vdW": 6.81}}, "agreement": "r²SCAN, PBEsol, RPBE and optB86b-vdW put it from 5.89 to 7.10 eV, a spread of 18% of r²SCAN's value.", "in r²SCAN": {"guest's nearest atoms' distances, Å": {"Ta": [2.43, 2.43, 2.43, 2.43, 2.52, 2.52], "N": [3.1, 3.1, 3.1, 3.1, 3.11, 3.11, 3.11, 3.11]}, "guest's Bader charge, e": -1.74, "guest's Bader volume, Å³": 18.9, "guest's moment, μB": 0.0, "relaxation volume, Å³": 17.5, "those distances in the perfect crystal, Å": {"Ta": [2.19, 2.19, 2.19, 2.19, 2.3, 2.3]}, "guest's distance from the site, Å": 0.01, "largest move of a host atom, Å": 0.24, "strain energy of the fixed cell, eV": 0.24, "atoms around the guest (x y z from it, Å)": "Ta 0.00 2.43 0.00; Ta 2.43 -0.01 0.00; Ta -2.43 -0.01 0.00; Ta 0.00 -2.43 0.00; Ta 0.00 0.00 2.52; Ta 0.00 -0.01 -2.52; N 0.00 2.20 -2.18; N 0.00 2.20 2.18; N 2.21 -0.01 -2.18; N 2.21 -0.01 2.18; N -2.21 0.00 -2.18; N -2.21 0.00 2.18; N 0.00 -2.21 -2.18; N 0.00 -2.21 2.18", "each Wyckoff site's energy over the lowest, with the quicker settings, eV": [["2a", 0.0], ["4d", 0.84]]}}, "added, as an interstitial": {"solution energy, eV": {"r²SCAN": 4.64, "PBEsol": 4.55, "RPBE": 4.4, "optB86b-vdW": 4.4}, "agreement": "r²SCAN, PBEsol, RPBE and optB86b-vdW put it from 4.40 to 4.64 eV, a spread of 5% of r²SCAN's value.", "in r²SCAN": {"form": "The guest lies off the sites, 1.99 Å from the nearest.", "guest's nearest atoms' distances, Å": {"Ta": [2.4, 2.4, 2.48, 2.48, 2.48, 2.49], "N": [3.08, 3.08, 3.08, 3.08, 3.08, 3.08, 3.08, 3.08, 3.11, 3.11, 3.11, 3.11]}, "guest's Bader charge, e": -1.48, "guest's Bader volume, Å³": 18.1, "guest's moment, μB": 0.0, "relaxation volume, Å³": 18.2, "atoms around the guest (x y z from it, Å)": "Ta 0.00 0.00 -2.40; Ta 0.00 0.00 2.40; Ta -2.48 0.00 0.00; Ta 0.00 2.48 0.00; Ta 0.00 -2.48 0.00; Ta 2.49 0.00 0.00; N -2.21 0.00 2.14; N -2.21 0.00 -2.14; N 0.00 2.21 2.14; N 0.00 2.21 -2.14; N 0.00 -2.21 -2.14; N 2.21 0.00 -2.14; N 0.00 -2.21 2.14; N 2.21 0.00 2.14; N -2.20 2.20 0.00; N -2.20 -2.20 0.00; N 2.20 2.20 0.00; N 2.20 -2.20 0.00", "strain energy of the fixed cell, eV": 0.25}}}, "notes_on_the_results": {"doubts": ["In r²SCAN this ideal crystal would gain by forming vacancies at any chemical potentials, so a real one probably differs from it, and nothing is given for an equilibrium."]}, "run_times": ["r²SCAN relaxation of the perfect supercell, in our DFT code (112 atoms): 73 s on 16 vCPUs (AMD EPYC).", "r²SCAN single points at the full cutoff, on the fine mesh with a search for lower electronic states, and on the coarse mesh, in our DFT code, 6 runs (112 to 113 atoms): 49 to 60 s each on one H100.", "single points in PBEsol, RPBE, optB86b-vdW, in our DFT code, 4 runs (112 to 113 atoms): 13 to 24 s each on one H100.", "relaxations of a reference crystal or molecule in each functional, in our DFT code, 8 runs (1 to 7 atoms): 7 to 166 s each on 8 vCPUs (AMD EPYC).", "a search for single sites' forms with the learned potential PET-MAD-S 1.6, which only proposes structures, 2 runs (112 atoms): 238 to 285 s each on 4 vCPUs (AMD EPYC).", "r²SCAN relaxations of one site, in our DFT code, 2 runs (112 atoms): 324 to 388 s each on 8 vCPUs (AMD EPYC).", "a search for forms and paths with the learned potential PET-MAD-S 1.6, which only proposes structures, 2 runs (113 atoms): 3,668 to 4,387 s each on 8 vCPUs (AMD EPYC).", "a stretch of the search for the lowest path, which is many r²SCAN relaxations and elastic bands, in our DFT code, 3 runs (113 atoms): 664 to 1,642 s each on one H100.", "a search for forms and paths with the learned potential PET-OMat-S 1.0, which only proposes structures (113 atoms): 4,694 s on 8 vCPUs (AMD EPYC)."]}